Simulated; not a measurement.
{"series": "Core-level shifts of Li in germanium", "what_changes": "its site, its partner and the charge", "about": "These values are gathered from the members' own records, and the series may have further members that aren't given here. A pair of members is compared in the methods that have both. The methods disagree on it if two put it in opposite orders, each by more than any stated margin, and it's otherwise too close to tell if one is within that margin. Signs are counted likewise. A percentage is null where the mean size is within the margin. Agreement between methods doesn't show that they're right.", "quantities": [{"quantity": "its Li 1s shift, against the line of Li_i(+1) in the same crystal, in eV", "methods_and_checks": ["Each is a ΔSCF shift in VASP, with a whole core hole, on r²SCAN's structure in a cell of 216 sites, and is positive for a higher binding energy. A small v is a vacancy. This method missed its lab check: r²SCAN's shifts of hosts' atoms were a mean 56% off those measured for the same bonds at surfaces, at interfaces and in films, mostly too large at charged defects and too small at neutral ones, and its shifts of guests were 89% off. That of Si–H in silicon had the wrong sign, and no metal's line was checked. With one k-point, atoms that should be alike beside a deep defect in silicon can differ in their places and shifts, and the most shifted of them is the one given. This host's narrow gap probably gives it the same error."], "members": [{"member": "Al_Ge–Li_i(0)", "note": "The Li has 1 Al at 2.55 Å and 9 Ge at 2.55 to 2.87 Å.", "r²SCAN": -0.39, "HSE06": -0.37, "PBEsol": -0.35}, {"member": "B_Ge–Li_i(0)", "note": "The Li has 1 B at 2.29 Å and 9 Ge at 2.53 to 2.91 Å.", "r²SCAN": -0.48, "HSE06": -0.5, "PBEsol": -0.45}, {"member": "Ga_Ge–Li_i(0)", "note": "The Li has 1 Ga at 2.49 Å and 9 Ge at 2.56 to 2.89 Å.", "r²SCAN": -0.38, "HSE06": -0.37, "PBEsol": -0.34}, {"member": "In_Ge–Li_i(0)", "note": "The Li has 9 Ge at 2.57 to 2.87 Å and 1 In at 2.59 Å.", "r²SCAN": -0.35, "HSE06": -0.35, "PBEsol": -0.31}, {"member": "Si_Ge–Li_i(+1)", "note": "The Li has 9 Ge at 2.53 to 2.85 Å and 1 Si at 2.86 Å.", "r²SCAN": -0.02, "HSE06": -0.01, "PBEsol": -0.02}, {"member": "Sn_Ge–Li_i(+1)", "note": "The Li has 9 Ge at 2.53 to 2.88 Å and 1 Sn at 2.89 Å.", "r²SCAN": -0.01, "HSE06": -0.01, "PBEsol": -0.01}], "agreement": {"margin": 0.1, "all methods": {"on_each_member's_sign": {"agree": 4, "disagree": 0, "too_close_to_tell": 2}, "on_each_pair's_order": {"agree": 9, "disagree": 0, "too_close_to_tell": 6}}, "HSE06 against r²SCAN": {"on_each_member's_sign": {"agree": 4, "disagree": 0, "too_close_to_tell": 2}, "on_each_pair's_order": {"agree": 9, "disagree": 0, "too_close_to_tell": 6}, "mean_difference": 0.00333, "mean_absolute_difference_as_percent_of_the_mean_size": 3.7, "mean_absolute_difference_in_changes_between_members_as_percent_of_their_mean_size": 6.9}, "PBEsol against r²SCAN": {"on_each_member's_sign": {"agree": 4, "disagree": 0, "too_close_to_tell": 2}, "on_each_pair's_order": {"agree": 9, "disagree": 0, "too_close_to_tell": 6}, "mean_difference": 0.025, "mean_absolute_difference_as_percent_of_the_mean_size": 9.2, "mean_absolute_difference_in_changes_between_members_as_percent_of_their_mean_size": 9.5}}}]}